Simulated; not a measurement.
{"step": "SiCl3I* → SiCl3* + I*", "face": "tetragonal WSi₂(112)", "method": "r²SCAN+rVV10 single points in two plane-wave PAW programs, our DFT code and VASP 6.6.1 (at 600 eV, mostly on its GW or hard potentials, with real-space projectors and from a rough start in RPBE), on a saddle and the minima on its two sides, as rev-vdW-DF2 made them from a learned potential's path. They share the slab of 84 atoms, the k-mesh and the smearing. Both values are without spin, so that they can be compared. rev-vdW-DF2 found no moment at the saddle, though r²SCAN may have a lower, magnetic state. The minima needn't be the lowest states of the reactants and products, and a star marks what is adsorbed. This tests the programs, and says nothing of the functional's own error.", "bonded": {"before": "no bond to the slab", "top": "Si to 1 Si", "after": "Si to 1 Si; I to 1 Si"}, "top_above_the_minimum_before_it_eV": {"our DFT code": 0.411, "VASP": 0.416, "difference": "0.005 eV, 1.2% of their mean size"}, "top_above_the_minimum_after_it_eV": {"our DFT code": 2.144, "VASP": 2.151, "difference": "0.007 eV, 0.3% of their mean size"}, "run_times": ["r²SCAN+rVV10 single point on a slab in our DFT code, with a search for lower electronic states, 3 runs (89 atoms): 101 to 189 s each on 16 vCPUs (AMD EPYC, Intel Xeon)."]}